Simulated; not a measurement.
{"material": "Ia-3 Pr₂O₃(110) on Pn-3m SiC₂N₄(110)", "family": "junctions of semiconductors and insulators", "design": {"substrate": "SiC2N4", "film": "Pr2O3 Ia-3", "fit": 1}, "method": "One abrupt interface between two stoichiometric slabs in vacuum, at 0 K, with the film strained to the substrate. Indices are on the axes of each space group's standard setting. Each crystal was relaxed beforehand in r²SCAN+rVV10 in VASP. The learned potential PET-MAD ranked its faces and endings, and with D3 chose the arrangement, and but for magnetic metals and some other magnets set the film's thinning and inner displacements and each slab's far face, which DFT holds as they are. r²SCAN+rVV10 in our DFT code (PAW, 480 eV, dipole correction) relaxed up to 6 Å on each side of the interface, and the same atoms of each slab alone, for up to three pairs of endings. The values are those of the pair with the highest work of separation less the cost of its two cuts, which is the potential's less what the bare slabs gain in DFT. Band edges are those of the unstrained bulk crystals in HSE06, plus any spin–orbit shift from r²SCAN in VASP, lined up by the atoms' potentials in each slab's middle, and followed to the interface along any field there.", "check_against_measurements": {"summary": "The valence offsets were compared with published measurements on 103 pairs, whatever face was measured, and the conduction offsets on 40, many of them derived from measured gaps. They were 0.91 and 0.93 eV off (root mean square). Half of the valence offsets were within 0.38 eV, but 19 missed by over 1 eV, and the worst by 3.9 eV. Sorted afterwards, those with a face that is said to be made neutral by a partly filled plane, or with a warning of a field, did no better than predicting no change, and those with a gap of over 6 eV were about 1.2 eV off. The work and the dipole are unchecked. About a fifth of the library was added after this comparison: most of its magnets, ordered alloys and semimetals, every crystal of over 24 atoms, and those with Pr, Nd or a noble gas.", "properties": {"valence offset": {"bar": "missed, with a mean error in a change of 0.92 eV, against a bar of 0.35 and 1.76 for predicting no change", "least_change_taken_as_resolved": "0.95 eV"}, "conduction offset": {"bar": "missed, with a mean error in a change of 0.70 eV, against a bar of 0.35 and 1.42 for predicting no change", "least_change_taken_as_resolved": "0.95 eV"}}}, "warnings": ["The 4f electrons of Pr are held in the core, as for a trivalent atom, by pslibrary's PAW files with an added f projector that was set by agreement with VASP.", "Only those faces of Pr₂O₃ that have small cells were tried, so it may have one of lower energy.", "In real Pr₂O₃, 4f levels can lie inside this gap, which may then be narrower by over 1 eV, with a higher valence edge, and neither code has them.", "Nothing tests how far the two crystals would react in time, or whether this interface could be grown. Other faces, endings or oxygen contents can give very different values."], "caution": "Some of these results are doubtful; see the notes after them.", "substrate": {"formula": "SiC2N4", "space_group": "Pn-3m", "lattice_lengths_A": [6.639, 6.639, 6.639], "face": "(110)", "cells_in_the_ending": 1, "outer_planes_before_relaxing": "N, C at 1.0 Å, N at 2.0 Å (the cut goes through a plane of N₂, and leaves it partly filled, with N)", "on_the_relaxed_bare_face": "each element's outermost atom lies at a depth of 0.0 Å for N, 0.1 Å for C and 0.9 Å for Si", "hse06_gap_eV": 5.56, "r2scan_rvv10_gap_without_spin_orbit_coupling_eV": 4.79, "spin_orbit_coupling_included": false, "bare_ionisation_energy_eV": 7.34, "bare_electron_affinity_eV": 1.77}, "film": {"formula": "Pr2O3", "space_group": "Ia-3", "lattice_lengths_A": [11.216, 11.216, 11.216], "face": "(110)", "cells_in_the_ending": 1, "outer_planes_before_relaxing": "PrO₃, Pr₃O₂ at 0.4 Å, O at 0.6 Å, Pr₃O₃ at 2.2 Å", "on_the_relaxed_bare_face": "each element's outermost atom lies at a depth of 0.0 Å for O and 0.2 Å for Pr", "note": "The lattice lengths are the unstrained crystal's, and the bare levels the strained film's.", "hse06_gap_eV": 5.04, "r2scan_rvv10_gap_without_spin_orbit_coupling_eV": 4.01, "spin_orbit_coupling_included": true, "bare_ionisation_energy_eV": 5.61, "bare_electron_affinity_eV": 0.57}, "fit": "2 cells of Pr₂O₃(110) on 3 of SiC₂N₄(110), with [001] along [1-11], in 187.0 Å² and 368 atoms; the film is strained by +2.5% and +2.5% in the plane and −2.4% along its normal", "values": {"valence_offset_eV": 1.03, "conduction_offset_eV": 0.52, "work_of_separation_J_per_m2": 0.7, "shortest_distance_across_A": 1.58, "interface_dipole_eV": -0.69, "alignment": "staggered (type II), with the lower conduction edge in SiC₂N₄ and the higher valence edge in Pr₂O₃"}, "standard_errors": {}, "definitions": {"valence_offset_eV": "The film's valence edge less the substrate's.", "conduction_offset_eV": "The film's conduction edge less the substrate's.", "work_of_separation_J_per_m2": "The energy to part the interface into two relaxed slabs, with the film still strained.", "shortest_distance_across_A": "The shortest distance between an atom of the substrate and one of the film.", "interface_dipole_eV": "How far joining raises the film's levels against the substrate's, from where a common vacuum level puts them."}, "search": ["the learned potential PET-MAD, with D3's dispersion, relaxed 64 placings of 2 pairs of endings, and has a work of separation of 0.48 J/m² for this one", "SiC₂N₄ ends, before relaxing and in one cell of its face, in N, C at 1.0 Å, N at 2.0 Å (the cut goes through a plane of N₂, and leaves it partly filled, with N)", "Pr₂O₃ ends, before relaxing and in one cell of its face, in PrO₃, Pr₃O₂ at 0.4 Å, O at 0.6 Å, Pr₃O₃ at 2.2 Å", "the potential has no spin, and was given La in place of Pr"], "other_endings": ["in the same DFT with Pr₂O₃ ending in Pr₃O₃, PrO₃ at 0.4 Å, PrO₃ at 2.0 Å, Pr₃O₂ at 2.3 Å, which ranks 0.26 J/m² behind: valence offset +0.71 eV, conduction offset +0.20 eV, dipole −1.19 eV and work of separation 0.45 J/m², with a bare ionisation energy of 5.43 eV for Pr₂O₃ and O–Si nearest across (its joined cell's furthest atom, of N, moved 3.62 Å; less sure, for a field in a slab, next to no gap in the joined cell, states deep in a bare slab's gap, a rearranged joined cell, a rearranged bare slab and an unsettled relaxation)"], "bonding": "shortest distance across 1.58 Å (O–Si, the film's atom first); contacts within 1.17 times their covalent radii and 0.7 Å of both atoms' shortest: O–Si 1.1 per nm² at 1.58–1.59 Å, Pr–N 4.8 per nm² at 2.63–3.08 Å, Pr–C 1.1 per nm² at 3.11–3.20 Å", "structure": {"cell_A": [[6.639, 9.39, 0.0], [-13.279, 9.39, 0.0], [0.0, 0.0, 51.84]], "symbols": "N C N Si Si C C N N N N N N C C N N Si Si C C N N N N N N C C N N Si Si C C N N N N N N C C N N Si Si C C N N N N N C N N C N Si Si C C N N N N N N C C N N Si Si C C N N N N N N C C N N Si Si C C N N N N N N C C N N Si Si C C N N N N N C N N C N Si Si C C N N N N N N C C N N Si Si C C N N N N N N C C N N Si Si C C N N N N N N C C N N Si Si C C N N N N N C N Pr O O O Pr Pr O O O Pr O Pr O O Pr Pr O O Pr O Pr O O O Pr Pr O O O Pr O Pr O O Pr Pr O O Pr O Pr O O O Pr Pr O O O Pr O Pr O O Pr Pr O O Pr O Pr O O O Pr Pr O O O Pr O Pr O O Pr Pr O O Pr O Pr O O O Pr Pr O O O Pr O Pr O O Pr Pr O O Pr O Pr O O O Pr Pr O O O Pr O Pr O O Pr Pr O O Pr O Pr O O O Pr Pr O O O Pr O Pr O O Pr Pr O O Pr O Pr O O O Pr Pr O O O Pr O Pr O O Pr Pr O O Pr O Pr O O O Pr Pr O O O Pr O Pr O O Pr Pr O O Pr O Pr O O O Pr Pr O O O Pr O Pr O O Pr Pr O O Pr O", "substrate_atoms": 168, "positions_from_the_learned_potential_A": [[-4.81, 14.36, 6.75], [-5.18, 14.45, 7.87], [-5.51, 14.53, 9.09], [-6.69, 14.54, 10.2], [-2.95, 9.83, 10.73], [-8.55, 7.36, 10.33], [-1.57, 12.06, 10.09], [-9.4, 8.24, 10.57], [-7.82, 6.46, 10.11], [-1.98, 10.89, 9.97], [-1.09, 13.13, 10.16], [-4.21, 10.39, 11.63], [-6.12, 14.62, 11.79], [-4.94, 9.84, 12.45], [-5.18, 14.37, 12.51], [-5.67, 9.39, 13.26], [-4.29, 14.08, 13.26], [-6.64, 9.39, 14.62], [-3.32, 14.08, 14.62], [-1.66, 11.74, 14.62], [-8.3, 7.04, 14.62], [-2.35, 12.72, 14.62], [-0.97, 10.76, 14.62], [-2.35, 15.45, 14.62], [-7.61, 8.02, 14.62], [-4.29, 14.08, 15.99], [-5.67, 9.39, 15.99], [-4.98, 14.08, 16.97], [-4.98, 9.39, 16.97], [-5.67, 14.08, 17.95], [-4.29, 9.39, 17.95], [-6.64, 14.08, 19.32], [-3.32, 9.39, 19.32], [-8.3, 7.04, 19.32], [-1.66, 11.74, 19.32], [-8.99, 8.02, 19.32], [-7.61, 6.06, 19.32], [-2.35, 10.76, 19.32], [-0.97, 12.72, 19.32], [-4.28, 9.31, 20.71], [-5.64, 14.09, 20.73], [-5.15, 9.71, 21.43], [-4.67, 14.42, 21.31], [-6.02, 10.15, 22.17], [-3.7, 14.86, 21.96], [-6.92, 9.56, 23.46], [-2.39, 14.02, 22.52], [-1.91, 11.29, 22.81], [-7.66, 6.77, 23.15], [-2.44, 12.4, 22.62], [-1.49, 10.21, 22.98], [-1.17, 14.91, 23.19], [-7.44, 7.93, 23.14], [-6.18, 9.66, 24.95], [-5.01, 9.13, 25.05], [-9.98, 10.07, 26.44], [1.83, 4.97, 6.75], [1.46, 5.06, 7.87], [1.13, 5.14, 9.09], [-0.05, 5.15, 10.2], [-9.59, 9.83, 10.73], [4.73, 7.36, 10.33], [-8.21, 12.06, 10.09], [3.88, 8.24, 10.57], [-7.82, 15.85, 10.11], [-8.62, 10.89, 9.97], [-7.73, 13.13, 10.16], [-10.85, 10.39, 11.63], [0.52, 5.23, 11.79], [-11.58, 9.84, 12.45], [1.46, 4.98, 12.51], [-12.31, 9.39, 13.26], [2.35, 4.69, 13.26], [0.0, 0.0, 14.62], [3.32, 4.69, 14.62], [-8.3, 11.74, 14.62], [4.98, 7.04, 14.62], [-8.99, 12.72, 14.62], [-7.61, 10.76, 14.62], [-8.99, 15.45, 14.62], [5.67, 8.02, 14.62], [2.35, 4.69, 15.99], [-12.31, 9.39, 15.99], [1.66, 4.69, 16.97], [-11.62, 9.39, 16.97], [0.97, 4.69, 17.95], [-10.92, 9.39, 17.95], [0.0, 4.69, 19.32], [-9.96, 9.39, 19.32], [4.98, 7.04, 19.32], [-8.3, 11.74, 19.32], [4.29, 8.02, 19.32], [-7.61, 15.45, 19.32], [-8.99, 10.76, 19.32], [-7.61, 12.72, 19.32], [-10.96, 9.39, 20.69], [1.0, 4.73, 20.74], [-11.39, 9.5, 21.79], [1.93, 5.19, 21.31], [-11.81, 9.65, 22.92], [2.88, 5.71, 21.94], [-12.75, 9.07, 24.15], [-9.2, 14.15, 22.57], [-8.83, 11.54, 23.03], [-7.39, 15.93, 23.51], [-9.43, 12.53, 22.59], [-8.37, 10.52, 23.42], [-7.88, 14.8, 23.29], [-6.83, 16.93, 23.78], [-11.97, 8.91, 25.62], [-10.93, 9.5, 26.03], [0.36, 10.1, 26.43], [-4.81, 4.97, 6.75], [-5.18, 5.06, 7.87], [-5.51, 5.14, 9.09], [-6.69, 5.15, 10.2], [3.69, 9.83, 10.73], [-1.91, 7.36, 10.33], [-1.57, 2.67, 10.09], [-2.76, 8.24, 10.57], [-1.18, 6.46, 10.11], [-1.98, 1.5, 9.97], [-1.09, 3.74, 10.16], [2.43, 10.39, 11.63], [-6.12, 5.23, 11.79], [1.7, 9.84, 12.45], [-5.18, 4.98, 12.51], [0.97, 9.39, 13.26], [-4.29, 4.69, 13.26], [0.0, 9.39, 14.62], [-3.32, 4.69, 14.62], [-1.66, 2.35, 14.62], [-1.66, 7.04, 14.62], [-2.35, 3.33, 14.62], [-0.97, 1.37, 14.62], [-2.35, 6.06, 14.62], [-0.97, 8.02, 14.62], [-4.29, 4.69, 15.99], [0.97, 9.39, 15.99], [-4.98, 4.69, 16.97], [1.66, 9.39, 16.97], [-5.67, 4.69, 17.95], [2.35, 9.39, 17.95], [0.0, 14.08, 19.32], [3.32, 9.39, 19.32], [-1.66, 7.04, 19.32], [-1.66, 2.35, 19.32], [-2.35, 8.02, 19.32], [-0.97, 6.06, 19.32], [4.29, 10.76, 19.32], [-0.97, 3.33, 19.32], [2.4, 9.44, 20.75], [-5.68, 4.65, 20.75], [1.45, 9.04, 21.37], [-5.14, 4.02, 21.6], [0.52, 8.63, 22.01], [-4.62, 3.34, 22.5], [-0.68, 8.69, 23.18], [-3.11, 3.69, 23.07], [-1.59, 1.59, 24.08], [-2.16, 6.35, 22.94], [-2.42, 2.49, 23.94], [-0.85, 0.71, 24.31], [-2.58, 5.21, 23.09], [-1.79, 7.46, 22.76], [-0.21, 8.42, 24.75], [0.07, 9.29, 25.61], [-3.94, 8.66, 25.16], [-0.61, 9.29, 45.09], [-4.66, 6.27, 45.01], [-4.36, 13.98, 45.07], [-2.97, 9.36, 44.9], [-3.5, 11.72, 44.86], [3.18, 7.05, 44.9], [-5.73, 11.42, 44.61], [-0.94, 11.44, 44.69], [1.72, 8.89, 44.81], [-6.66, 13.68, 44.72], [2.14, 5.68, 43.44], [-3.52, 7.78, 43.34], [-0.99, 7.96, 43.26], [1.88, 12.53, 43.12], [-7.07, 10.31, 43.13], [-3.64, 14.98, 43.09], [-5.96, 8.05, 43.01], [-3.02, 12.62, 42.78], [-0.5, 12.77, 42.82], [-6.06, 14.83, 42.78], [2.76, 6.91, 41.24], [-5.9, 11.45, 41.22], [-3.08, 8.92, 41.25], [1.85, 9.22, 41.1], [-0.55, 8.84, 41.05], [-7.17, 13.5, 41.06], [-0.96, 11.22, 41.01], [0.43, 6.52, 40.93], [-6.23, 4.7, 40.9], [-3.5, 11.28, 40.87], [-2.94, 5.6, 39.41], [-6.8, 10.15, 39.32], [3.86, 7.72, 39.32], [-2.8, 12.94, 39.21], [-3.68, 7.92, 39.1], [-0.36, 12.61, 39.1], [2.08, 12.3, 38.99], [-1.25, 8.12, 38.89], [-0.55, 5.69, 38.88], [-4.42, 10.25, 38.8], [-7.18, 13.92, 37.38], [-1.12, 11.15, 37.33], [2.2, 9.32, 37.32], [-6.4, 4.61, 37.21], [3.16, 7.02, 37.17], [-3.47, 11.73, 37.17], [0.75, 6.6, 37.12], [-4.32, 6.89, 37.01], [-4.8, 13.75, 37.0], [-0.17, 8.97, 36.95], [-4.56, 10.35, 35.54], [-0.18, 12.47, 35.45], [-7.62, 12.61, 35.45], [-1.47, 7.77, 35.34], [-3.67, 14.96, 35.23], [2.96, 10.27, 35.23], [-2.56, 12.77, 35.12], [3.59, 7.92, 35.02], [-3.85, 8.06, 35.01], [0.52, 10.19, 34.92], [-3.86, 11.57, 33.51], [0.77, 6.78, 33.46], [0.28, 13.65, 33.45], [-4.78, 13.93, 33.34], [-7.19, 13.52, 33.3], [-0.56, 8.8, 33.29], [-4.28, 6.53, 33.25], [-6.23, 11.21, 33.14], [-2.91, 9.38, 33.13], [3.14, 6.61, 33.08], [0.39, 10.26, 31.67], [-3.46, 14.82, 31.49], [-2.78, 12.4, 31.59], [-6.14, 8.24, 31.46], [-0.37, 12.61, 31.31], [-3.69, 7.89, 31.27], [-1.24, 7.59, 31.3], [-7.89, 12.81, 31.16], [2.72, 10.38, 31.12], [-7.74, 5.54, 31.09], [-0.59, 9.18, 29.51], [-4.42, 6.44, 29.52], [-4.44, 13.92, 29.55], [-3.04, 9.25, 29.45], [-3.55, 11.6, 29.33], [3.17, 7.01, 29.2], [-6.0, 11.24, 29.25], [-1.03, 11.58, 29.28], [1.85, 9.1, 29.2], [-6.89, 13.58, 29.02], [2.1, 5.45, 27.86], [-3.46, 7.64, 27.57], [-1.05, 7.59, 27.98], [1.66, 12.36, 27.82], [-7.2, 10.2, 27.46], [-3.74, 14.79, 27.51], [-5.77, 8.38, 27.69], [-2.98, 12.5, 27.34], [-0.6, 12.65, 27.3], [-6.09, 14.85, 27.21], [-10.57, 9.29, 45.09], [-7.97, 15.65, 45.01], [-1.04, 4.59, 45.07], [-12.93, 9.36, 44.9], [-0.18, 2.33, 44.86], [-6.78, 7.05, 44.9], [-2.41, 2.03, 44.61], [-10.9, 11.44, 44.69], [-8.24, 8.89, 44.81], [-3.34, 4.29, 44.72], [-7.82, 5.68, 43.44], [-6.84, 17.17, 43.34], [-10.95, 7.96, 43.26], [-8.08, 12.53, 43.12], [2.89, 10.31, 43.13], [-0.32, 5.59, 43.09], [4.0, 8.05, 43.01], [0.3, 3.23, 42.78], [-10.46, 12.77, 42.82], [-2.74, 5.44, 42.78], [-7.2, 6.91, 41.24], [-2.58, 2.06, 41.22], [-6.4, 18.31, 41.25], [-8.11, 9.22, 41.1], [-10.51, 8.84, 41.05], [-3.85, 4.11, 41.06], [-10.92, 11.22, 41.01], [-2.89, 15.91, 40.93], [-9.55, 14.09, 40.9], [-0.18, 1.89, 40.87], [-6.26, 14.99, 39.41], [3.16, 10.15, 39.32], [-6.1, 7.72, 39.32], [0.52, 3.55, 39.21], [-7.0, 17.31, 39.1], [-10.32, 12.61, 39.1], [-7.88, 12.3, 38.99], [-11.21, 8.12, 38.89], [-3.87, 15.08, 38.88], [-1.1, 0.86, 38.8], [-3.86, 4.53, 37.38], [-11.08, 11.15, 37.33], [-7.76, 9.32, 37.32], [-9.71, 14.0, 37.21], [-6.8, 7.02, 37.17], [-0.15, 2.34, 37.17], [-9.21, 6.6, 37.12], [-7.64, 16.27, 37.01], [-1.48, 4.37, 37.0], [-10.13, 8.97, 36.95], [-1.24, 0.96, 35.54], [-10.14, 12.47, 35.45], [-4.3, 3.22, 35.45], [-4.79, 17.16, 35.34], [-0.35, 5.58, 35.23], [-6.99, 10.27, 35.23], [0.76, 3.38, 35.12], [-6.37, 7.92, 35.02], [-7.17, 17.45, 35.01], [-9.44, 10.19, 34.92], [-0.54, 2.18, 33.51], [-9.19, 6.78, 33.46], [-9.68, 13.65, 33.45], [-1.46, 4.54, 33.34], [-3.87, 4.13, 33.3], [-10.52, 8.8, 33.29], [-7.6, 15.92, 33.25], [3.73, 11.21, 33.14], [-12.87, 9.38, 33.13], [-6.82, 6.61, 33.08], [-9.59, 10.28, 31.68], [-0.13, 5.44, 31.49], [0.55, 3.02, 31.6], [3.82, 8.24, 31.46], [-10.32, 12.62, 31.32], [-7.02, 17.28, 31.3], [-4.58, 16.97, 31.33], [-4.57, 3.41, 31.18], [-7.23, 10.37, 31.1], [2.24, 5.57, 31.06], [-10.55, 9.19, 29.57], [-7.75, 15.84, 29.51], [-1.08, 4.57, 29.53], [-13.01, 9.26, 29.47], [-0.22, 2.24, 29.33], [-6.8, 7.0, 29.22], [3.99, 11.25, 29.28], [-11.0, 11.62, 29.28], [-8.17, 9.07, 29.23], [-3.55, 4.24, 29.06], [-1.21, 14.8, 27.85], [-6.74, 17.0, 27.66], [-4.34, 16.91, 28.13], [-8.32, 12.33, 27.74], [2.84, 10.26, 27.51], [-0.44, 5.45, 27.45], [4.24, 8.39, 27.51], [0.31, 3.12, 27.3], [-10.6, 12.69, 27.33], [-2.76, 5.44, 27.2]], "relaxed_positions_A": [[-4.81, 14.36, 6.75], [-5.18, 14.45, 7.87], [-5.51, 14.53, 9.09], [-6.69, 14.54, 10.2], [-2.95, 9.83, 10.73], [-8.55, 7.36, 10.33], [-1.57, 12.06, 10.09], [-9.4, 8.24, 10.57], [-7.82, 6.46, 10.11], [-1.98, 10.89, 9.97], [-1.09, 13.13, 10.16], [-4.21, 10.39, 11.63], [-6.12, 14.62, 11.79], [-4.94, 9.84, 12.45], [-5.18, 14.37, 12.51], [-5.67, 9.39, 13.26], [-4.29, 14.08, 13.26], [-6.64, 9.39, 14.62], [-3.32, 14.08, 14.62], [-1.66, 11.74, 14.62], [-8.3, 7.04, 14.62], [-2.35, 12.72, 14.62], [-0.97, 10.76, 14.62], [-2.35, 15.45, 14.62], [-7.61, 8.02, 14.62], [-4.29, 14.08, 15.99], [-5.67, 9.39, 15.99], [-4.98, 14.08, 16.97], [-4.98, 9.39, 16.97], [-5.67, 14.08, 17.95], [-4.29, 9.39, 17.95], [-6.64, 14.08, 19.32], [-3.32, 9.39, 19.32], [-8.3, 7.04, 19.32], [-1.66, 11.74, 19.32], [-8.99, 8.02, 19.32], [-7.61, 6.06, 19.32], [-2.35, 10.76, 19.32], [-0.97, 12.72, 19.32], [-4.32, 9.4, 20.67], [-5.71, 14.1, 20.71], [-5.41, 9.24, 21.14], [-4.9, 13.83, 21.58], [-6.52, 9.08, 21.61], [-4.14, 13.59, 22.48], [-7.2, 9.3, 23.15], [-2.73, 13.48, 23.44], [-1.6, 11.06, 22.63], [-8.24, 6.72, 23.4], [-1.73, 12.26, 22.78], [-1.43, 9.89, 22.39], [-1.88, 14.96, 23.19], [-7.96, 7.88, 23.63], [-6.18, 10.01, 24.26], [-4.96, 9.76, 24.57], [-10.17, 10.13, 25.62], [1.83, 4.97, 6.75], [1.46, 5.06, 7.87], [1.13, 5.14, 9.09], [-0.05, 5.15, 10.2], [-9.59, 9.83, 10.73], [4.73, 7.36, 10.33], [-8.21, 12.06, 10.09], [3.88, 8.24, 10.57], [-7.82, 15.85, 10.11], [-8.62, 10.89, 9.97], [-7.73, 13.13, 10.16], [-10.85, 10.39, 11.63], [0.52, 5.23, 11.79], [-11.58, 9.84, 12.45], [1.46, 4.98, 12.51], [-12.31, 9.39, 13.26], [2.35, 4.69, 13.26], [0.0, 0.0, 14.62], [3.32, 4.69, 14.62], [-8.3, 11.74, 14.62], [4.98, 7.04, 14.62], [-8.99, 12.72, 14.62], [-7.61, 10.76, 14.62], [-8.99, 15.45, 14.62], [5.67, 8.02, 14.62], [2.35, 4.69, 15.99], [-12.31, 9.39, 15.99], [1.66, 4.69, 16.97], [-11.62, 9.39, 16.97], [0.97, 4.69, 17.95], [-10.92, 9.39, 17.95], [0.0, 4.69, 19.32], [-9.96, 9.39, 19.32], [4.98, 7.04, 19.32], [-8.3, 11.74, 19.32], [4.29, 8.02, 19.32], [-7.61, 15.45, 19.32], [-8.99, 10.76, 19.32], [-7.61, 12.72, 19.32], [-10.93, 9.38, 20.69], [0.96, 4.72, 20.72], [-11.78, 9.65, 21.49], [1.8, 5.1, 21.47], [-12.65, 9.95, 22.28], [2.66, 5.52, 22.24], [-13.44, 9.6, 23.73], [-9.43, 14.2, 23.12], [-8.95, 11.53, 23.22], [-7.84, 16.28, 23.57], [-9.56, 12.59, 23.41], [-8.46, 10.48, 22.98], [-8.14, 15.08, 23.56], [-7.5, 17.41, 23.61], [-12.45, 9.45, 25.05], [-11.26, 9.79, 25.32], [-0.04, 9.98, 25.91], [-4.81, 4.97, 6.75], [-5.18, 5.06, 7.87], [-5.51, 5.14, 9.09], [-6.69, 5.15, 10.2], [3.69, 9.83, 10.73], [-1.91, 7.36, 10.33], [-1.57, 2.67, 10.09], [-2.76, 8.24, 10.57], [-1.18, 6.46, 10.11], [-1.98, 1.5, 9.97], [-1.09, 3.74, 10.16], [2.43, 10.39, 11.63], [-6.12, 5.23, 11.79], [1.7, 9.84, 12.45], [-5.18, 4.98, 12.51], [0.97, 9.39, 13.26], [-4.29, 4.69, 13.26], [0.0, 9.39, 14.62], [-3.32, 4.69, 14.62], [-1.66, 2.35, 14.62], [-1.66, 7.04, 14.62], [-2.35, 3.33, 14.62], [-0.97, 1.37, 14.62], [-2.35, 6.06, 14.62], [-0.97, 8.02, 14.62], [-4.29, 4.69, 15.99], [0.97, 9.39, 15.99], [-4.98, 4.69, 16.97], [1.66, 9.39, 16.97], [-5.67, 4.69, 17.95], [2.35, 9.39, 17.95], [0.0, 14.08, 19.32], [3.32, 9.39, 19.32], [-1.66, 7.04, 19.32], [-1.66, 2.35, 19.32], [-2.35, 8.02, 19.32], [-0.97, 6.06, 19.32], [4.29, 10.76, 19.32], [-0.97, 3.33, 19.32], [2.39, 9.42, 20.72], [-5.7, 4.69, 20.76], [1.5, 8.81, 21.26], [-5.26, 4.63, 21.89], [0.64, 8.19, 21.82], [-4.85, 4.58, 23.04], [-0.79, 8.37, 22.76], [-3.54, 4.49, 24.19], [-2.3, 2.06, 24.13], [-1.98, 6.06, 22.76], [-3.22, 2.79, 24.47], [-1.47, 1.25, 23.82], [-2.13, 4.96, 23.26], [-1.83, 7.14, 22.22], [-0.42, 8.1, 24.39], [-0.24, 9.07, 25.17], [-3.84, 9.59, 24.92], [-0.88, 9.2, 44.13], [-4.92, 6.17, 44.05], [-4.63, 13.88, 44.11], [-3.24, 9.26, 43.95], [-3.77, 11.62, 43.9], [2.91, 6.95, 43.95], [-6.0, 11.32, 43.66], [-1.21, 11.34, 43.73], [1.45, 8.8, 43.85], [-6.93, 13.59, 43.76], [1.87, 5.58, 42.48], [-3.79, 7.68, 42.39], [-1.26, 7.87, 42.31], [1.61, 12.43, 42.17], [-7.34, 10.21, 42.17], [-3.91, 14.89, 42.13], [-6.23, 7.96, 42.06], [-3.28, 12.53, 41.82], [-0.77, 12.68, 41.87], [-6.33, 14.74, 41.82], [2.49, 6.82, 40.29], [-6.17, 11.36, 40.27], [-3.35, 8.83, 40.29], [1.58, 9.13, 40.14], [-0.82, 8.75, 40.1], [-7.44, 13.41, 40.11], [-1.23, 11.13, 40.05], [0.16, 6.42, 39.97], [-6.5, 4.6, 39.95], [-3.77, 11.18, 39.91], [-3.21, 5.5, 38.45], [-7.07, 10.05, 38.37], [3.59, 7.63, 38.36], [-3.07, 12.84, 38.26], [-3.95, 7.83, 38.15], [-0.63, 12.52, 38.15], [1.81, 12.2, 38.04], [-1.52, 8.02, 37.93], [-0.82, 5.6, 37.93], [-4.69, 10.15, 37.84], [-7.44, 13.83, 36.43], [-1.39, 11.06, 36.38], [1.93, 9.23, 36.37], [-6.66, 4.52, 36.26], [2.89, 6.93, 36.21], [-3.74, 11.64, 36.21], [0.48, 6.51, 36.16], [-4.59, 6.79, 36.06], [-5.07, 13.66, 36.04], [-0.44, 8.88, 35.99], [-4.83, 10.25, 34.58], [-0.45, 12.38, 34.49], [-7.89, 12.52, 34.49], [-1.74, 7.68, 34.39], [-3.94, 14.87, 34.28], [2.7, 10.17, 34.27], [-2.83, 12.67, 34.17], [3.32, 7.82, 34.06], [-4.12, 7.97, 34.06], [0.25, 10.1, 33.97], [-4.13, 11.47, 32.56], [0.5, 6.69, 32.51], [0.01, 13.56, 32.5], [-5.05, 13.84, 32.39], [-7.46, 13.42, 32.34], [-0.83, 8.71, 32.34], [-4.55, 6.44, 32.29], [-6.5, 11.12, 32.19], [-3.18, 9.29, 32.17], [2.87, 6.52, 32.12], [0.08, 10.22, 30.65], [-3.72, 14.75, 30.61], [-3.05, 12.26, 30.63], [-6.39, 8.13, 30.5], [-0.63, 12.57, 30.36], [-3.93, 7.78, 30.4], [-1.49, 7.5, 30.32], [-8.16, 12.73, 30.19], [2.44, 10.29, 30.21], [-8.03, 5.45, 30.16], [-0.88, 9.09, 28.56], [-4.64, 6.34, 28.54], [-4.58, 13.78, 28.52], [-3.37, 9.2, 28.54], [-3.83, 11.49, 28.63], [2.96, 6.99, 28.33], [-6.22, 11.17, 28.36], [-1.48, 11.55, 28.2], [1.57, 8.96, 28.3], [-7.06, 13.55, 28.11], [1.83, 5.47, 26.84], [-3.83, 7.68, 26.73], [-1.49, 7.37, 27.13], [1.43, 12.41, 26.84], [-7.49, 10.15, 26.66], [-3.96, 14.92, 26.61], [-6.08, 8.28, 26.75], [-2.98, 13.24, 24.98], [-0.76, 12.65, 26.36], [-6.26, 14.86, 26.31], [-10.84, 9.2, 44.13], [-8.24, 15.56, 44.05], [-1.31, 4.5, 44.11], [-13.19, 9.26, 43.95], [-0.45, 2.23, 43.9], [-7.05, 6.95, 43.95], [-2.68, 1.93, 43.66], [-11.17, 11.34, 43.73], [-8.51, 8.8, 43.85], [-3.61, 4.2, 43.76], [-8.09, 5.58, 42.48], [-7.11, 17.07, 42.39], [-11.22, 7.87, 42.31], [-8.35, 12.43, 42.17], [2.62, 10.21, 42.17], [-0.59, 5.5, 42.13], [3.73, 7.96, 42.06], [0.04, 3.14, 41.82], [-10.73, 12.68, 41.87], [-3.01, 5.35, 41.82], [-7.47, 6.82, 40.29], [-2.85, 1.97, 40.27], [-6.66, 18.22, 40.29], [-8.38, 9.13, 40.14], [-10.78, 8.75, 40.1], [-4.12, 4.02, 40.11], [-11.19, 11.13, 40.05], [-3.16, 15.81, 39.97], [-9.82, 13.99, 39.95], [-0.45, 1.79, 39.91], [-6.53, 14.89, 38.45], [2.89, 10.05, 38.37], [-6.36, 7.63, 38.36], [0.25, 3.45, 38.26], [-7.27, 17.22, 38.15], [-10.59, 12.52, 38.15], [-8.15, 12.2, 38.04], [-11.48, 8.02, 37.93], [-4.14, 14.99, 37.93], [-1.37, 0.76, 37.84], [-4.12, 4.44, 36.43], [-11.35, 11.06, 36.38], [-8.03, 9.23, 36.37], [-9.98, 13.91, 36.26], [-7.07, 6.93, 36.21], [-0.42, 2.25, 36.21], [-9.48, 6.51, 36.16], [-7.91, 16.18, 36.06], [-1.75, 4.27, 36.04], [-10.4, 8.88, 35.99], [-1.51, 0.86, 34.58], [-10.41, 12.38, 34.49], [-4.57, 3.13, 34.49], [-5.06, 17.07, 34.39], [-0.62, 5.48, 34.28], [-7.26, 10.17, 34.27], [0.49, 3.28, 34.17], [-6.64, 7.82, 34.06], [-7.44, 17.36, 34.06], [-9.71, 10.1, 33.97], [-0.81, 2.08, 32.56], [-9.46, 6.69, 32.51], [-9.95, 13.56, 32.5], [-1.73, 4.45, 32.39], [-4.14, 4.03, 32.34], [-10.79, 8.71, 32.34], [-7.87, 15.83, 32.29], [3.46, 11.12, 32.19], [-13.14, 9.29, 32.17], [-7.09, 6.52, 32.12], [-9.85, 10.22, 30.74], [-0.4, 5.35, 30.57], [0.24, 2.95, 30.58], [3.55, 8.16, 30.49], [-10.58, 12.56, 30.42], [-7.28, 17.22, 30.41], [-4.83, 16.86, 30.33], [-4.83, 3.37, 30.16], [-7.52, 10.32, 30.22], [1.96, 5.49, 30.07], [-10.82, 9.16, 28.7], [-7.98, 15.77, 28.59], [-1.38, 4.53, 28.46], [-13.28, 9.23, 28.57], [-0.46, 2.2, 28.39], [-7.06, 6.95, 28.38], [3.72, 11.2, 28.37], [-11.25, 11.54, 28.35], [-8.44, 8.96, 28.36], [-3.8, 4.14, 28.21], [-1.49, 14.64, 27.12], [-6.98, 17.01, 26.81], [-4.54, 17.0, 27.06], [-8.49, 12.36, 26.79], [2.56, 10.17, 26.64], [-0.45, 5.41, 26.51], [4.0, 8.36, 26.59], [0.11, 3.12, 26.32], [-10.79, 12.64, 26.47], [-3.58, 5.32, 25.53]], "largest_force_eV_per_A": 0.043}, "notes_on_the_results": {"warnings": ["The slab of SiC₂N₄ carries a field, by which its levels are put 0.31 eV higher at the interface than in its middle. The values are less sure for that.", "Alone, the slab of SiC₂N₄ has states deep in its gap, as a face that isn't fully reconstructed does. Its bare levels, the dipole and the work may therefore be far from a real surface's, and so may the line-up where the crystals hardly bond.", "The joined cell has rearranged, moving an atom of N in SiC₂N₄ by 2.9 Å and an atom of O in Pr₂O₃ by 1.6 Å, and another search could end elsewhere.", "Alone, the slab of SiC₂N₄ has rearranged, moving an atom of N by 4.6 Å. Its bare levels are that slab's, and the work is measured against it.", "In the joined cell, through much of the slab of SiC₂N₄, some distances between neighbours have changed by about 0.7 Å beyond any strain, so it may no longer have the structure that is named."]}, "run_times": ["structure search with the learned potential PET-MAD and D3 (368 atoms): 2,775 s on 16 vCPUs (AMD EPYC).", "r²SCAN+rVV10 potentials and edges of a bulk crystal in our DFT code, 2 runs (14 to 40 atoms): 5 to 12 s each on 16 vCPUs (AMD EPYC).", "HSE06 band edges of a bulk crystal in our DFT code (14 atoms): 7 s on 16 vCPUs (AMD EPYC).", "HSE06 band edges of a bulk crystal in our DFT code (40 atoms): 119 s on 60 vCPUs (AMD EPYC).", "r²SCAN+rVV10 relaxation of a slab in our DFT code, 5 runs (368 atoms): 917 to 3,863 s each on 60 vCPUs (AMD EPYC, Intel Xeon).", "r²SCAN+rVV10 single point of a slab in our DFT code, 2 runs (368 atoms): 233 to 342 s each on 60 vCPUs (Intel Xeon).", "r²SCAN+rVV10 relaxation of a slab in our DFT code, 4 runs (168 to 200 atoms): 225 to 1,070 s each on 16 vCPUs (Intel Xeon).", "r²SCAN+rVV10 single point of a slab in our DFT code, 3 runs (168 to 200 atoms): 99 to 215 s each on 16 vCPUs (Intel Xeon)."]}